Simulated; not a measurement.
{"formula": "Li2Pd(OH)6·2H2O", "space_group": "P2_1/c", "property": "orbital make-up of the electronic states", "method": {"name": "r²SCAN+rVV10, with Löwdin's projections of the states", "program": "our DFT code", "known_error": "In our tests on 61 crystals, our DFT code and VASP agreed within 0.05 eV on a centre and 1 point on a share nine times in ten, but another choice of orbitals often changes a share by 10 to 60% of itself, and typically moves a centre by 0.1 eV, or by 0.3 for an early metal's d and 0.7 for a metal's p."}, "notes": ["Our DFT code projects the states on free atoms' orbitals, made orthogonal by Löwdin's method, and our own script averages over energy, so counts and shares are approximate.", "A shell's centre is the mean energy of the middle 80% of its filled states, over all its element's atoms, and its marks are the means around their 10% and 90% points. Its count includes its share of the bonds, so a formally empty shell has one too.", "What a shell has below the lowest energy that is counted, as in the 2s bands of N, O and F, is left out, so its count can be short.", "Energies are from the valence-band top, and states are counted down to −12 eV. A shell may have gaps between its marks, so its centre is a mean and needn't be a level. Weight in a distant band can pull a mark far out, and the centre too.", "The shares of the highest filled and the lowest empty state are means over any states that are degenerate with them. Those within 0.3 eV can differ, since a flatter band nearby can outweigh that state.", "The rest of the states lies in shells that aren't named, such as most elements' outer s, or in no orbital, as between the atoms. Most metals' empty p shells aren't projected on, so their neighbours' counts and shares take in part of that weight.", "The remaining notes are on the crystal's structure and ground state.", "In our tests on compounds of Rh, Ir, Pd, Pt or Au with oxygen or a halogen, the gap in r²SCAN+rVV10 was typically 30 to 50% narrower than HSE06's, which may itself be too wide."], "structure": {"cell": {"a": 5.887, "b": 10.23, "c": 5.875, "beta": 117.98}, "sites": [["Li", "4e", 0.3233, 0.061, 0.6549], ["Pd", "2a", 0, 0, 0], ["O", "4e", 0.0881, 0.1176, 0.7804], ["O", "4e", 0.2004, 0.1159, 0.3033], ["O", "4e", 0.3219, 0.6029, 0.6063], ["O", "4e", 0.3505, 0.6324, 0.1828], ["H", "4e", 0.0732, 0.6207, 0.8815], ["H", "4e", 0.1268, 0.2043, 0.2752], ["H", "4e", 0.288, 0.6934, 0.6361], ["H", "4e", 0.3542, 0.6253, 0.3552], ["H", "4e", 0.4694, 0.1333, 0.2938]], "relaxed_in": "r²SCAN+rVV10", "starting_structure": "a guess, made by putting other elements into another crystal's structure, and relaxing or resizing it with learned potentials"}, "values": {"filled_shells": {"Pd 4d": {"electrons_per_atom": 7.9, "centre_eV": -3.18, "lower_mark_eV": -6.3, "upper_mark_eV": -0.3}, "O 2p": {"electrons_per_atom": 5.0, "centre_eV": -3.14, "lower_mark_eV": -6.7, "upper_mark_eV": -0.7}, "H 1s": {"electrons_per_atom": 0.3, "centre_eV": -6.23, "lower_mark_eV": -7.6, "upper_mark_eV": -3.2}}, "shares_within_0.3_eV_of_the_valence_band_top_percent": {"O 2p": 63, "Pd 4d": 34, "H 1s": 1, "the rest": 2}, "shares_within_0.3_eV_of_the_conduction_band_bottom_percent": {"O 2p": 46, "Pd 4d": 44, "H 1s": 1, "the rest": 9}, "shares_of_the_highest_filled_state_percent": {"O 2p": 63, "Pd 4d": 34, "the rest": 2}, "shares_of_the_lowest_empty_state_percent": {"Pd 4d": 45, "O 2p": 43, "H 1s": 1, "the rest": 11}}, "ground_state": {"method": "r²SCAN+rVV10", "program": "our DFT code", "energy_above_hull_meV_per_atom": 0, "magnetic_order": "none"}, "run_times": {"this_property": ["Our DFT code, r²SCAN+rVV10 single point with density of states (42 atoms, 75 k-points, 726-point k-mesh for the density of states): 88 s on 16 vCPUs (Intel Xeon)."]}}